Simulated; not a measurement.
{"series": "Adsorption of the methylaluminium chlorides on TiN(111), with a full layer of O in the places of the next N", "what_changes": "the number of Cl", "about": "These values are gathered from the members' own records, and the series may have further members that aren't given here. A pair of members is compared in the methods that have both. The methods disagree on it if two put it in opposite orders, each by more than any stated margin, and it's otherwise too close to tell if one is within that margin. Signs are counted likewise. A percentage is null where the mean size is within the margin. Agreement between methods doesn't show that they're right.", "quantities": [{"quantity": "adsorption energy, in eV", "methods_and_checks": ["Plane-wave PAW DFT, with one adsorbate in a periodic slab's cell. A learned potential proposed the poses, r²SCAN+rVV10 relaxed the best, and the other functionals took its lowest structure, which they relaxed again on metals and left as it was elsewhere, so another form may be lower in them. Each value is for the lowest structure found in which the adsorbate stays whole, counted from the clean slab and the free adsorbate, and is negative for binding. A member that reacted in every start, or in effect in its lowest structure, is missing. Reactions weren't searched for and no barrier was calculated, so a member with no remark on a lower product may be only metastable too. Members can also differ in their cell, as each one's coverage shows, and unlike surfaces in their slab's thickness and in how fully they're ended."], "members": [{"member": "AlMe3", "note": "1.1 per nm²; C bonded to the surface's Ti at 2.14 Å, with 3 Ti–N bonds of the slab opened; counted from the monomer, though its vapour can be largely dimers; the search also met a lower product of a reaction, at -1.63 eV in r²SCAN+rVV10; its class is unchecked against measurements", "r²SCAN+rVV10": -1.1, "rev-vdW-DF2": -0.91}, {"member": "AlMe2Cl", "note": "1.1 per nm²; Cl bonded to the surface's Ti at 2.29 Å, with 1 Al–Cl bond much stretched, with 3 Ti–N bonds of the slab opened; counted from the monomer, though its vapour can be largely dimers; its class is unchecked against measurements; its own record has a doubt"}, {"member": "AlCl3", "note": "1.1 per nm²; Cl bonded to the surface's Ti at 2.35 Å, with 3 Ti–N bonds of the slab opened; counted from the monomer, though its vapour can be largely dimers; its class is unchecked against measurements", "rev-vdW-DF2": -1.33, "vdW-DF2": -1.89}]}]}